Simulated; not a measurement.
{"material": "Fm-3m Ir(110) on Pm-3m Sr₃BiN(110)", "family": "metals on semiconductors and insulators", "design": {"substrate": "Sr3BiN", "film": "Ir", "fit": 1}, "method": "One abrupt interface between two stoichiometric slabs in vacuum, at 0 K, with the film strained to the substrate. Indices are on the axes of each space group's standard setting. Each crystal was relaxed beforehand in r²SCAN+rVV10 in VASP. The learned potential PET-MAD ranked its faces and endings, and with D3 chose the arrangement, and but for magnetic metals and some other magnets set the film's thinning and inner displacements and each slab's far face, which DFT holds as they are. r²SCAN+rVV10 in our DFT code (PAW, 480 eV, dipole correction) relaxed up to 6 Å on each side of the interface, and the same atoms of each slab alone, for up to three pairs of endings. The values are those of the pair with the highest work of separation less the cost of its two cuts, which is the potential's less what the bare slabs gain in DFT. Band edges are those of the unstrained bulk crystals in HSE06, plus any spin–orbit shift, lined up by the atoms' potentials in each slab's middle, and followed to the interface along any field there. The spin–orbit shifts of Sr₃BiN are HSE06's own, on that build. They're how far the whole zone's edges move, against the mean potential, when the coupling is turned on.", "check_against_measurements": {"summary": "The barriers were compared with published measurements on 249 pairs, whatever face was measured and with a pair's two barriers related by its measured gap, and were 0.45 eV off for electrons and 0.53 for holes (root mean square), with the largest misses on wide gaps. Their differences between two substrates under one metal beat predicting none, though for electrons only narrowly without the gaps of over 5 eV, but those between two metals on one substrate didn't: they were 0.44 eV off against 0.38, though 70% of those measured at 0.2 eV or more had the right sign. The works were compared with those of 62 pairs, mostly from liquid drops on ceramics or glass and then raised by 28% (the median by which the solid metals' calculated surface energies exceed their liquids' measured surface tensions), and were 0.76 J/m² too high on average, most of all on nitrides, SiC and diamond, and their differences were worse than predicting none (1.04 against 0.54 J/m²). The dipole is unchecked. Where two metals' barriers were calculated to differ by 0.65 eV or more, the measured difference was typically a third of that, so a ranking of metals is the calculation's, and may not hold in real contacts. The 25 electron barriers that were calculated at 0.6 eV or less, with 1.5 eV or more for holes, were 0.5 eV too low on average. About a fifth of the library was added after this comparison: most of its magnets, ordered alloys and semimetals, every crystal of over 24 atoms, and those with Pr, Nd or a noble gas. Eleven electron barriers with those metals, seven of them Cr's, were then 0.77 eV off, or 0.43 without Cr on BN, which was 2.2 eV too low. Three more were stopped unfinished.", "properties": {"electron barrier": {"bar": "missed, with an error in a change of substrate of 0.63 eV, against a bar of 0.40 and 1.31 for predicting no change", "least_change_taken_as_resolved": "0.65 eV"}, "hole barrier": {"bar": "missed, with an error in a change of substrate of 0.80 eV, against a bar of 0.40 and 1.71 for predicting no change", "least_change_taken_as_resolved": "0.8 eV"}}, "failed": {"a barrier's change between two metals on one substrate": "an error of 0.44 eV, against a bar of 0.40 and 0.38 for predicting no change", "work of separation": "an error in a change of 1.04 J/m², against a bar of 0.45 and 0.54 for predicting no change"}}, "known_limit": "Against measurements of liquid metals on crystals with a gap, this method's works of separation did worse than predicting no change. They are those of ideal, clean faces, and can be many times the measured ones, above all on diamond, SiC and nitrides.", "warnings": ["Nothing tests how far the two crystals would react in time, or whether this interface could be grown. Other faces, endings or oxygen contents can give very different values."], "caution": "Some of these results are doubtful; see the notes after them.", "substrate": {"formula": "Sr3BiN", "space_group": "Pm-3m", "lattice_lengths_A": [5.209, 5.209, 5.209], "face": "(110)", "cells_in_the_ending": 1, "outer_planes_before_relaxing": "Sr, SrBiN at 1.8 Å (the cut goes through a plane of Sr₂, and leaves it partly filled, with Sr)", "on_the_relaxed_bare_face": "each element's outermost atom lies at a depth of 0.0 Å for Sr, 1.4 Å for N and 1.5 Å for Bi", "hse06_gap_eV": 0.58, "r2scan_rvv10_gap_without_spin_orbit_coupling_eV": 0.55, "spin_orbit_coupling_included": true, "bare_ionisation_energy_eV": 1.78, "bare_electron_affinity_eV": 1.21}, "film": {"formula": "Ir", "space_group": "Fm-3m", "lattice_lengths_A": [3.833, 3.833, 3.833], "face": "(110)", "cells_in_the_ending": 1, "outer_planes_before_relaxing": "Ir, Ir at 1.4 Å, Ir at 2.7 Å", "note": "The lattice lengths are the unstrained crystal's, and the bare levels the strained film's.", "bare_work_function_eV": 5.29}, "fit": "4 cells of Ir(110) on 1 of Sr₃BiN(110), with [1-10] along [001], in 38.4 Å² and 66 atoms; the film is strained by −3.9% and −3.9% in the plane and +3.1% along its normal", "values": {"electron_barrier_eV": 0.27, "hole_barrier_eV": 0.31, "work_of_separation_J_per_m2": 2.61, "shortest_distance_across_A": 1.86, "interface_dipole_eV": 3.82}, "standard_errors": {}, "definitions": {"electron_barrier_eV": "The substrate's conduction edge less the Fermi level.", "hole_barrier_eV": "The Fermi level less the substrate's valence edge.", "work_of_separation_J_per_m2": "The energy to part the interface into two relaxed slabs, with the film still strained.", "shortest_distance_across_A": "The shortest distance between an atom of the substrate and one of the film.", "interface_dipole_eV": "How far joining raises the film's levels against the substrate's, from where a common vacuum level puts them."}, "search": ["the learned potential PET-MAD, with D3's dispersion, relaxed 32 placings, and has a work of separation of 2.63 J/m² for this one", "Sr₃BiN ends, before relaxing and in one cell of its face, in Sr, SrBiN at 1.8 Å (the cut goes through a plane of Sr₂, and leaves it partly filled, with Sr)"], "other_endings": [], "bonding": "shortest distance across 1.86 Å (Ir–N, the film's atom first); contacts within 1.17 times their covalent radii and 0.7 Å of both atoms' shortest: Ir–N 2.6 per nm² at 1.86 Å, Ir–Sr 15.6 per nm² at 2.99–3.34 Å, Ir–Bi 2.6 per nm² at 3.17 Å", "structure": {"cell_A": [[5.209, 0.0, 0.0], [0.0, 7.367, 0.0], [0.0, 0.0, 48.0]], "symbols": "Sr Sr Bi N Sr Sr Sr Bi N Sr Sr Sr Bi N Sr Sr Sr Bi N Sr Sr Sr Bi N Sr Sr Sr Bi N Sr Ir Ir Ir Ir Ir Ir Ir Ir Ir Ir Ir Ir Ir Ir Ir Ir Ir Ir Ir Ir Ir Ir Ir Ir Ir Ir Ir Ir Ir Ir Ir Ir Ir Ir Ir Ir", "substrate_atoms": 30, "positions_from_the_learned_potential_A": [[2.6, 2.09, 7.14], [0.0, 7.15, 8.47], [0.0, 3.57, 8.67], [2.6, 0.22, 8.54], [2.61, 5.4, 10.2], [2.61, 1.71, 10.55], [0.0, 3.68, 12.23], [0.0, 0.0, 12.23], [2.6, 3.68, 12.23], [2.6, 1.84, 14.07], [2.6, 5.53, 14.07], [0.0, 0.0, 15.91], [0.0, 3.68, 15.91], [2.6, 0.0, 15.91], [2.6, 5.53, 17.75], [2.6, 1.84, 17.75], [0.0, 3.68, 19.6], [0.0, 0.0, 19.6], [2.6, 3.68, 19.6], [2.6, 1.84, 21.44], [2.6, 5.53, 21.44], [0.0, 0.03, 23.27], [5.18, 3.65, 23.28], [2.61, 7.35, 23.28], [2.54, 5.41, 24.96], [2.64, 1.68, 25.23], [5.03, 3.44, 27.08], [0.3, 7.33, 26.91], [2.55, 3.74, 26.83], [3.08, 6.03, 28.53], [0.66, 5.01, 40.86], [1.96, 3.17, 39.58], [0.66, 5.01, 38.15], [1.96, 3.17, 36.74], [0.66, 5.01, 35.38], [1.96, 3.17, 34.01], [0.67, 5.0, 32.59], [1.97, 3.17, 31.17], [0.68, 4.99, 29.85], [0.66, 1.33, 40.86], [1.96, 6.86, 39.58], [0.66, 1.33, 38.15], [1.96, 6.86, 36.74], [0.66, 1.33, 35.38], [1.96, 6.86, 33.98], [0.66, 1.34, 32.56], [1.96, 6.86, 31.21], [0.67, 1.27, 29.63], [3.27, 5.01, 40.86], [4.57, 3.17, 39.58], [3.26, 5.01, 38.15], [4.57, 3.17, 36.74], [3.26, 5.01, 35.38], [4.57, 3.17, 33.99], [3.26, 5.0, 32.54], [4.57, 3.2, 31.19], [2.18, 3.16, 28.55], [3.27, 1.33, 40.86], [4.57, 6.86, 39.58], [3.26, 1.33, 38.15], [4.57, 6.86, 36.74], [3.26, 1.33, 35.38], [4.57, 6.86, 33.97], [3.26, 1.35, 32.59], [4.58, 6.83, 31.19], [3.31, 1.36, 29.91]], "relaxed_positions_A": [[2.6, 2.09, 7.14], [0.0, 7.15, 8.47], [0.0, 3.57, 8.67], [2.6, 0.22, 8.54], [2.61, 5.4, 10.2], [2.61, 1.71, 10.55], [0.0, 3.68, 12.23], [0.0, 0.0, 12.23], [2.6, 3.68, 12.23], [2.6, 1.84, 14.07], [2.6, 5.53, 14.07], [0.0, 0.0, 15.91], [0.0, 3.68, 15.91], [2.6, 0.0, 15.91], [2.6, 5.53, 17.75], [2.6, 1.84, 17.75], [0.0, 3.68, 19.6], [0.0, 0.0, 19.6], [2.6, 3.68, 19.6], [2.6, 1.84, 21.44], [2.6, 5.53, 21.44], [0.0, 0.03, 23.26], [5.2, 3.66, 23.27], [2.62, 7.37, 23.28], [2.56, 5.46, 24.98], [2.63, 1.71, 25.2], [5.02, 3.44, 27.07], [0.27, 7.36, 26.81], [2.53, 3.78, 26.89], [3.08, 6.07, 28.51], [0.66, 4.99, 40.91], [1.96, 3.15, 39.63], [0.66, 4.99, 38.2], [1.96, 3.15, 36.79], [0.66, 4.99, 35.43], [1.96, 3.14, 34.05], [0.67, 4.97, 32.64], [1.97, 3.14, 31.2], [0.68, 4.97, 29.9], [0.66, 1.3, 40.91], [1.96, 6.83, 39.63], [0.66, 1.3, 38.2], [1.96, 6.83, 36.79], [0.66, 1.3, 35.43], [1.96, 6.83, 34.02], [0.65, 1.31, 32.6], [1.95, 6.83, 31.24], [0.68, 1.24, 29.7], [3.26, 4.99, 40.91], [4.57, 3.15, 39.63], [3.26, 4.99, 38.2], [4.56, 3.15, 36.79], [3.26, 4.99, 35.43], [4.56, 3.14, 34.03], [3.26, 4.98, 32.59], [4.56, 3.17, 31.23], [2.14, 3.17, 28.6], [3.26, 1.3, 40.91], [4.57, 6.83, 39.63], [3.26, 1.3, 38.2], [4.56, 6.83, 36.79], [3.26, 1.3, 35.43], [4.56, 6.83, 34.01], [3.26, 1.32, 32.64], [4.57, 6.81, 31.24], [3.3, 1.34, 29.94]], "largest_force_eV_per_A": 0.034}, "notes_on_the_results": {"warnings": ["The slab of Sr₃BiN carries a field, by which its levels are put 0.14 eV lower at the interface than in its middle. The values are less sure for that.", "Sr₃BiN's bare levels, and so the dipole, are those of its partly filled plane, and may be far from a real surface's. So may the line-up, where the crystals hardly bond.", "The joined cell has rearranged, moving an atom of Ir in Ir by 2.5 Å, and another search could end elsewhere.", "The comparison with measurements had no search of the whole zone, and took every spin–orbit shift from r²SCAN, so it doesn't test how the edges of Sr₃BiN are found here."]}, "run_times": ["structure search with the learned potential PET-MAD and D3 (66 atoms): 172 s on 16 vCPUs (AMD EPYC).", "r²SCAN+rVV10 potentials and edges of a bulk crystal in our DFT code (5 atoms): 5 s on 16 vCPUs (AMD EPYC).", "HSE06 band edges of a bulk crystal in our DFT code (5 atoms): 6 s on 16 vCPUs (AMD EPYC).", "r²SCAN+rVV10 relaxation of a slab in our DFT code, 3 runs (30 to 66 atoms): 57 to 154 s each on 16 vCPUs (Intel Xeon).", "r²SCAN+rVV10 single point of a slab in our DFT code, 3 runs (30 to 66 atoms): 77 to 231 s each on 16 vCPUs (Intel Xeon).", "HSE06 band edges of Sr₃BiN, at listed points and over the zone, in our DFT code (5 atoms): 8 s on 16 vCPUs (AMD EPYC).", "HSE06 band edges of Sr₃BiN over the zone, without and with spin–orbit coupling, each started from r²SCAN, in our DFT code (5 atoms): 65 s on 16 vCPUs (Intel Xeon)."]}